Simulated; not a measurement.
{"formula": "Ba2RuOF6", "space_group": "Cc", "property": "surface energy and band edges", "of": {"face": "(1 1 0)", "terminations": ["2 F, with Ba at 0.80 Å beneath it as cut", "F, with F at 0.43 Å and F at 0.51 Å beneath it as cut"]}, "method": {"name": "r²SCAN on a slab", "program": "dft"}, "notes": ["The cut breaks 19.1 Ba–F (2.61 to 2.97 Å) bonds per nm², for the two new faces together.", "The slab's two sides differ, so its energy and stress are their means, and any pair of numbers is in the order of the terminations.", "The slab is bare and stoichiometric. A learned potential (PET-OMat) chose its cut."], "caution": "Some of these results are doubtful; see the notes after them.", "values": {"mean_surface_energy_J_per_m2": null, "ionisation_energy_eV": null, "electron_affinity_eV": null}, "structure": {"cell": {"a": 11.495, "b": 9.312, "c": 7.135, "beta": 125.66}, "sites": [["Ba", "4a", 0, 0.1204, 0], ["Ba", "4a", 0.2012, 0.3312, 0.6565], ["Ru", "4a", 0.3725, 0.0027, 0.5367], ["O", "4a", 0.3669, 0.0388, 0.7821], ["F", "4a", -0.0027, 0.1537, 0.3674], ["F", "4a", 0.0634, 0.4072, 0.1817], ["F", "4a", 0.1783, 0.09, 0.8711], ["F", "4a", 0.2769, 0.1924, 0.3923], ["F", "4a", 0.3175, 0.4612, 0.0513], ["F", "4a", 0.4708, 0.1799, 0.1883]], "relaxed_in": "r²SCAN", "starting_structure": "a guess, made by putting other elements into another crystal's structure, and relaxing or resizing it with learned potentials", "slab": {"atoms": 60, "thickness_A": 19.8, "surface_cell": {"a": 7.14, "b": 7.4, "gamma": 63.1}}}, "ground_state": {"method": "r²SCAN", "program": "dft", "energy_above_hull_meV_per_atom": 6, "magnetic_order": "none"}, "notes_on_the_results": {"notes": ["As cut, the slab seems to have an electric field inside, from a polar cut or from charge that passes between its sides, and it wasn't relaxed. Another termination of this face needn't have one. Such a field tilts a slab's levels, and makes its energy depend on its thickness. So its figures are unreliable, and none is given as a value.", "The remaining notes are on the crystal's structure and ground state.", "In r²SCAN, a gap as narrow as this crystal's is often half the real one, or less."], "on_the_method": {"known_error": "None applies, since it gives no value."}}, "run_times": {"this_property": ["The learned potential PET-OMat, first guess at the structure, which DFT may not use (20 atoms): 11 s on 4 vCPUs (AMD EPYC).", "The learned potential PET-OMat, screening and relaxations of candidate slabs, 5 runs (at most 128 atoms): from 2.9 min (1 face) to 9.6 min (12 faces) on 16 vCPUs (AMD EPYC), summing to 24 min.", "r²SCAN relaxation in a fixed cell, 2 runs (12 k-points, cell with vacuum, 8 steps): 74 s (60 atoms) and 2.8 min (100 atoms) on 16 vCPUs (AMD EPYC).", "r²SCAN single point, 22 runs: from 16 s (20 atoms, 96 k-points) to 9.3 min (120 atoms, 32 k-points, cell with vacuum) on 16 vCPUs (AMD EPYC), summing to 49 min.", "r²SCAN single point with band energies (100 atoms, 12 k-points, bands at 17 k-points, cell with vacuum): 2.5 min on 16 vCPUs (AMD EPYC).", "r²SCAN single point with band energies, 2 runs (20 atoms, bands at 1 k-point): 13 s (45 k-points) and 16 s (60 k-points) on 4 vCPUs (AMD EPYC).", "HSE06 single point with band energies (20 atoms, 45 k-points, bands at 4 k-points): 60 s on 16 vCPUs (AMD EPYC).", "HSE06 single point (20 atoms, 45 k-points): 3.5 min on 16 vCPUs (AMD EPYC).", "HSE06 single point with band energies, 27 runs (20 atoms, 45 k-points): from 73 s (bands at 10 k-points) to 3.0 min (bands at 14 k-points) on 16 vCPUs (AMD EPYC), summing to 47 min.", "HSE06 single point (60 atoms, 6 k-points, cell with vacuum): 3.7 min on 16 vCPUs (AMD EPYC).", "Together these used 36 vCPU-hours.", "These runs were for 6 cuts of its faces together."]}}